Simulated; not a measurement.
{"formula": "PbGa2O5", "space_group": "Cmcm", "property": "effective masses", "method": {"name": "r²SCAN without spin–orbit coupling or phonons, as the bare bands' conductivity masses, averaged over each edge's carriers at 300 K", "program": "The DFT code and BoltzTraP2 26.3.1", "known_error": "In our tests against HSE06 with spin–orbit coupling, r²SCAN's mean masses were 8% off for the electrons of 12 semiconductors and 13% off for the holes of nine, which were mostly too light."}, "notes": ["A carrier's mass is the harmonic mean over directions.", "The distance to the next band is the least at one k-point, among the states within 0.1 eV of the edge.", "Coordinates of k are in the reciprocal axes of the conventional cell.", "The remaining notes are on the crystal's structure and ground state.", "The gap in r²SCAN is typically 20 to 30% too narrow, by our tests."], "values": {"electron_mass_mₑ": 0.23, "electron_masses_by_direction_mₑ": {"along c": 0.19, "along b": 0.26, "along a": 0.27}, "electron_density_of_states_mass_mₑ": 0.23, "effective_density_of_conduction_states_at_300_K_per_cm3": 2.8e+18, "conduction_bottom_at": "Γ", "distance_to_the_next_conduction_band_eV": 1.7, "hole_mass_mₑ": 1.4, "hole_masses_by_direction_mₑ": {"along c": 0.54, "along b": 5.1, "along a": 8.7}, "hole_density_of_states_mass_mₑ": 4.9, "effective_density_of_valence_states_at_300_K_per_cm3": 2.8e+20, "valence_top_at": "zone-boundary point k = (0, 1, 0)", "distance_to_the_next_valence_band_eV": 0.0}, "structure": {"cell": {"a": 3.731, "b": 10.112, "c": 10.578}, "sites": [["Pb", "4c", 0, 0.1845, 0.25], ["Ga", "8f", 0, 0.136, 0.5536], ["O", "4c", 0, 0.7851, 0.25], ["O", "8f", 0, 0.0432, 0.107], ["O", "8f", 0, 0.3069, 0.0653]], "relaxed_in": "r²SCAN", "starting_structure": "a guess, made by putting other elements into a known structure and scaling its cell"}, "ground_state": {"method": "r²SCAN", "program": "dft", "energy_above_hull_meV_per_atom": 92, "magnetic_order": "none"}, "run_times": {"this_property": ["r²SCAN single point with band energies, 6 runs (16 atoms, 48 k-points): from 5 s (bands at 251 k-points) to 28 s (bands at 286 k-points) on 16 vCPUs, summing to 85 s.", "r²SCAN single point with band energies (16 atoms, 48 k-points, bands at 1 k-point): 5 s on 4 vCPUs (AMD EPYC).", "BoltzTraP2, band interpolation and Boltzmann transport (16 atoms, 7 bands, 670 irreducible k-points): 26 s on 4 vCPUs (AMD EPYC).", "Together these used 25 vCPU-minutes."]}}